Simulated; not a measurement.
{"material": "R3c Ag₃AsS₃(11-20) on Fm-3m PbS(100)", "family": "junctions of semiconductors and insulators", "design": {"substrate": "PbS", "film": "Ag3AsS3", "fit": 1}, "method": "One abrupt interface between two stoichiometric slabs in vacuum, at 0 K, with the film strained to the substrate. Indices are on the axes of each space group's standard setting. Each crystal was relaxed beforehand in r²SCAN+rVV10 in VASP. The learned potential PET-MAD ranked its faces and endings, and with D3 chose the arrangement, and but for magnetic metals and some other magnets set the film's thinning and inner displacements and each slab's far face, which DFT holds as they are. r²SCAN+rVV10 in our DFT code (PAW, 480 eV, dipole correction) relaxed up to 6 Å on each side of the interface, and the same atoms of each slab alone, for up to three pairs of endings. The values are those of the pair with the highest work of separation less the cost of its two cuts, which is the potential's less what the bare slabs gain in DFT. Band edges are those of the unstrained bulk crystals in HSE06, plus any spin–orbit shift, lined up by the atoms' potentials in each slab's middle, and followed to the interface along any field there. The spin–orbit shifts of PbS are HSE06's own, on that build. They're how far the whole zone's edges move, against the mean potential, when the coupling is turned on. The spin–orbit shifts of Ag₃AsS₃ are from r²SCAN in VASP.", "check_against_measurements": {"summary": "The valence offsets were compared with published measurements on 103 pairs, whatever face was measured, and the conduction offsets on 40, many of them derived from measured gaps. They were 0.91 and 0.93 eV off (root mean square). Half of the valence offsets were within 0.38 eV, but 19 missed by over 1 eV, and the worst by 3.9 eV. Sorted afterwards, those with a face that is said to be made neutral by a partly filled plane, or with a warning of a field, did no better than predicting no change, and those with a gap of over 6 eV were about 1.2 eV off. The work and the dipole are unchecked. About a fifth of the library was added after this comparison: most of its magnets, ordered alloys and semimetals, every crystal of over 24 atoms, and those with Pr, Nd or a noble gas.", "properties": {"valence offset": {"bar": "missed, with a mean error in a change of 0.92 eV, against a bar of 0.35 and 1.76 for predicting no change", "least_change_taken_as_resolved": "0.95 eV"}, "conduction offset": {"bar": "missed, with a mean error in a change of 0.70 eV, against a bar of 0.35 and 1.42 for predicting no change", "least_change_taken_as_resolved": "0.95 eV"}}}, "known_limit": "Our DFT code often warns that a k-mesh, which is shifted off Γ, lacks the crystal's symmetry. For 107 bulk crystals with that warning, the HSE06 gaps were within 0.1 eV of VASP's. Its effect on the slabs is untested.", "warnings": ["Nothing tests how far the two crystals would react in time, or whether this interface could be grown. Other faces, endings or oxygen contents can give very different values."], "caution": "Some of these results are doubtful; see the notes after them.", "substrate": {"formula": "PbS", "space_group": "Fm-3m", "lattice_lengths_A": [5.944, 5.944, 5.944], "face": "(100)", "cells_in_the_ending": 1, "outer_planes_before_relaxing": "PbS, PbS at 3.0 Å", "on_the_relaxed_bare_face": "each element's outermost atom lies at a depth of 0.0 Å for Pb and 0.0 Å for S", "hse06_gap_eV": 0.3, "r2scan_rvv10_gap_without_spin_orbit_coupling_eV": 0.59, "spin_orbit_coupling_included": true, "bare_ionisation_energy_eV": 4.4, "bare_electron_affinity_eV": 4.1}, "film": {"formula": "Ag3AsS3", "space_group": "R3c", "lattice_lengths_A": [10.714, 10.714, 8.835], "face": "(11-20)", "cells_in_the_ending": 1, "outer_planes_before_relaxing": "Ag, AgS₂ at 0.7 Å, Ag at 1.4 Å, As₂S₂ at 2.5 Å", "on_the_relaxed_bare_face": "each element's outermost atom lies at a depth of 0.0 Å for S, 0.6 Å for Ag and 1.8 Å for As", "note": "The lattice lengths are the unstrained crystal's, and the bare levels the strained film's.", "hse06_gap_eV": 1.78, "r2scan_rvv10_gap_without_spin_orbit_coupling_eV": 1.21, "spin_orbit_coupling_included": true, "bare_ionisation_energy_eV": 5.48, "bare_electron_affinity_eV": 3.7}, "fit": "2 cells of Ag₃AsS₃(11-20) on 6 of PbS(100), with [1-102] along [011], in 106.0 Å² and 236 atoms; the film is strained by +0.9% and −3.9% in the plane and +2.0% along its normal", "values": {"valence_offset_eV": -0.47, "conduction_offset_eV": 1.01, "work_of_separation_J_per_m2": 0.54, "shortest_distance_across_A": 2.46, "interface_dipole_eV": 0.61, "alignment": "straddling (type I), with the lower conduction edge in PbS and the higher valence edge in PbS"}, "standard_errors": {}, "definitions": {"valence_offset_eV": "The film's valence edge less the substrate's.", "conduction_offset_eV": "The film's conduction edge less the substrate's.", "work_of_separation_J_per_m2": "The energy to part the interface into two relaxed slabs, with the film still strained.", "shortest_distance_across_A": "The shortest distance between an atom of the substrate and one of the film.", "interface_dipole_eV": "How far joining raises the film's levels against the substrate's, from where a common vacuum level puts them."}, "search": ["the learned potential PET-MAD, with D3's dispersion, relaxed 32 placings, and has a work of separation of 0.51 J/m² for this one", "PbS ends, before relaxing and in one cell of its face, in PbS, PbS at 3.0 Å", "Ag₃AsS₃ ends, before relaxing and in one cell of its face, in Ag, AgS₂ at 0.7 Å, Ag at 1.4 Å, As₂S₂ at 2.5 Å"], "other_endings": [], "bonding": "shortest distance across 2.46 Å (Ag–S, the film's atom first); contacts within 1.17 times their covalent radii and 0.7 Å of both atoms' shortest: Ag–S 1.9 per nm² at 2.46–2.48 Å, Ag–Pb 0.9 per nm² at 3.16 Å", "structure": {"cell_A": [[-8.407, 0.0, 0.0], [-4.203, -12.61, 0.0], [0.0, 0.0, 64.0]], "symbols": "Pb S Pb S Pb S Pb S Pb S Pb S Pb S Pb S Pb S Pb S Pb S Pb S Pb S Pb S Pb S Pb S Pb S Pb S Pb S Pb S Pb S Pb S Pb S Pb S Pb S Pb S Pb S Pb S Pb S Pb S Pb S Pb S Pb S Pb S Pb S Pb S Pb S Pb S Pb S Pb S Pb S Pb S Pb S Pb S Pb S Pb S Pb S Pb S Ag Ag S S Ag S As As S Ag S S Ag Ag Ag Ag S S Ag S As As S Ag S S Ag Ag Ag Ag S S Ag S As As S Ag S S Ag Ag Ag Ag S S Ag S As As S Ag S S Ag Ag Ag Ag S S Ag S As As S Ag S S Ag Ag Ag Ag S S Ag S As As S Ag S S Ag Ag Ag Ag S S Ag S As As S Ag S S Ag Ag Ag Ag S S Ag S As As S Ag S S Ag Ag Ag Ag S S Ag S As As S Ag S S Ag Ag Ag Ag S S Ag S As As S Ag S S Ag Ag", "substrate_atoms": 96, "positions_from_the_learned_potential_A": [[-6.3, -6.3, 7.24], [-8.4, -8.4, 7.29], [-8.4, -8.41, 10.07], [-6.3, -6.31, 10.02], [-6.3, -6.3, 13.17], [-8.41, -8.41, 13.17], [-8.41, -8.41, 16.15], [-6.3, -6.3, 16.15], [-6.3, -6.3, 19.12], [-8.41, -8.41, 19.12], [-8.41, -8.41, 22.09], [-6.3, -6.3, 22.09], [-6.31, -6.32, 25.18], [-8.42, -8.4, 25.13], [-8.54, -8.43, 28.09], [-6.23, -6.38, 27.9], [-6.3, -2.1, 7.24], [-8.4, -4.2, 7.29], [-8.4, -4.21, 10.07], [-6.3, -2.1, 10.02], [-6.3, -2.1, 13.17], [-8.41, -4.2, 13.17], [-8.41, -4.2, 16.15], [-6.3, -2.1, 16.15], [-6.3, -2.1, 19.12], [-8.41, -4.2, 19.12], [-8.41, -4.2, 22.09], [-6.3, -2.1, 22.09], [-6.31, -2.11, 25.11], [-8.38, -4.23, 25.25], [-8.41, -4.21, 28.14], [-6.41, -2.07, 28.0], [-10.5, -6.3, 7.24], [-4.2, -8.4, 7.29], [-4.2, -8.41, 10.07], [-10.5, -6.31, 10.02], [-10.51, -6.3, 13.17], [-4.2, -8.41, 13.17], [-4.2, -8.41, 16.15], [-10.51, -6.3, 16.15], [-2.1, -6.3, 19.12], [-4.2, -8.41, 19.12], [-4.2, -8.41, 22.09], [-10.51, -6.3, 22.09], [-2.11, -6.28, 25.19], [-4.19, -8.44, 25.23], [-4.21, -8.33, 28.05], [-2.19, -6.28, 27.98], [-2.1, -2.1, 7.24], [-4.2, -4.2, 7.29], [-4.2, -4.21, 10.07], [-2.1, -2.1, 10.02], [-2.1, -2.1, 13.17], [-4.2, -4.2, 13.17], [-4.2, -4.2, 16.15], [-2.1, -2.1, 16.15], [-2.1, -2.1, 19.12], [-4.2, -4.2, 19.12], [-4.2, -4.2, 22.09], [-2.1, -2.1, 22.09], [-2.07, -2.14, 25.2], [-4.23, -4.19, 25.26], [-4.26, -4.27, 28.15], [-2.0, -2.15, 27.92], [-6.3, -10.51, 7.24], [-8.4, -12.6, 7.29], [-4.2, -0.0, 10.07], [-6.3, -10.51, 10.02], [-6.3, -10.51, 13.17], [-8.41, -12.61, 13.17], [-8.41, -12.61, 16.15], [-6.3, -10.51, 16.15], [-6.3, -10.51, 19.12], [-8.41, -12.61, 19.12], [-8.41, -12.61, 22.09], [-6.3, -10.51, 22.09], [-6.32, -10.49, 25.07], [-4.19, -0.03, 25.18], [-8.41, -12.56, 27.99], [-6.43, -10.46, 27.95], [-10.5, -10.51, 7.24], [-12.6, -12.6, 7.29], [-8.4, -0.0, 10.07], [-10.5, -10.51, 10.02], [-10.51, -10.51, 13.17], [0.0, 0.0, 13.17], [-4.2, -12.61, 16.15], [-10.51, -10.51, 16.15], [-10.51, -10.51, 19.12], [-4.2, -12.61, 19.12], [-0.0, -0.0, 22.09], [-10.51, -10.51, 22.09], [-10.5, -10.52, 25.17], [-4.22, -12.6, 25.1], [-0.05, -0.01, 28.03], [-10.43, -10.56, 27.92], [-8.92, -5.63, 56.19], [-5.16, -0.46, 55.95], [-6.48, -4.81, 56.22], [-3.23, -1.64, 56.76], [-6.73, -2.7, 55.02], [-1.27, -3.61, 54.81], [-4.57, -12.48, 54.45], [-3.46, -2.96, 54.91], [-6.6, -0.46, 54.05], [-7.84, -11.93, 53.4], [-6.75, -4.61, 52.76], [-3.29, -1.72, 52.94], [-8.91, -2.74, 52.57], [-5.5, -1.87, 51.88], [-4.6, -4.79, 51.58], [-5.5, -12.3, 50.97], [-2.29, -4.94, 50.87], [-7.72, -1.57, 50.76], [-2.54, -2.63, 50.18], [-5.55, -3.71, 49.19], [-8.8, -12.6, 49.04], [-7.75, -3.14, 49.1], [-2.4, -0.57, 48.95], [-12.0, -12.09, 47.96], [-2.46, -4.72, 47.37], [-7.54, -1.78, 47.27], [-4.45, -2.85, 47.16], [-1.44, -1.64, 46.56], [-8.8, -4.79, 46.12], [-9.7, -12.3, 45.51], [-6.49, -4.94, 45.41], [-3.52, -1.57, 45.3], [-6.75, -2.63, 44.72], [-1.35, -3.71, 43.73], [-4.59, -12.6, 43.57], [-3.54, -3.14, 43.63], [-6.6, -0.57, 43.48], [-7.8, -12.09, 42.5], [-6.67, -4.72, 41.91], [-3.34, -1.78, 41.8], [-8.65, -2.85, 41.7], [-5.65, -1.64, 41.09], [-4.6, -4.79, 40.65], [-5.5, -12.3, 40.04], [-2.29, -4.94, 39.94], [-7.72, -1.57, 39.83], [-2.54, -2.63, 39.26], [-5.55, -3.71, 38.26], [-8.8, -12.6, 38.11], [-7.75, -3.14, 38.17], [-2.4, -0.57, 38.02], [-12.0, -12.09, 37.03], [-2.46, -4.72, 36.45], [-7.54, -1.78, 36.34], [-4.45, -2.85, 36.23], [-1.46, -1.55, 35.62], [-8.79, -4.92, 35.16], [-9.8, -12.2, 34.58], [-6.5, -5.14, 34.37], [-3.54, -1.53, 34.39], [-6.61, -2.72, 34.11], [-1.52, -3.86, 32.88], [-4.59, -12.56, 32.61], [-3.66, -3.09, 32.7], [-6.64, -0.76, 32.63], [-7.67, -12.22, 32.2], [-6.29, -4.47, 30.8], [-3.35, -1.7, 30.96], [-8.11, -2.99, 31.53], [-5.86, -1.61, 30.38], [-6.82, -11.93, 56.19], [-3.06, -6.77, 55.95], [-4.38, -11.11, 56.22], [-9.54, -7.95, 56.76], [-4.63, -9.0, 55.02], [-7.58, -9.91, 54.81], [-6.67, -6.17, 54.45], [-9.77, -9.26, 54.91], [-4.5, -6.76, 54.05], [-9.94, -5.62, 53.4], [-4.65, -10.91, 52.76], [-9.59, -8.02, 52.94], [-6.81, -9.04, 52.57], [-3.4, -8.17, 51.88], [-10.9, -11.09, 51.58], [-7.6, -5.99, 50.97], [-8.59, -11.25, 50.87], [-5.62, -7.88, 50.76], [-8.85, -8.94, 50.18], [-3.45, -10.02, 49.19], [-2.49, -6.29, 49.04], [-5.64, -9.44, 49.1], [-8.71, -6.87, 48.95], [-5.69, -5.78, 47.96], [-8.77, -11.03, 47.37], [-5.44, -8.09, 47.27], [-10.75, -9.15, 47.16], [-7.75, -7.94, 46.56], [-6.7, -11.09, 46.12], [-3.39, -5.99, 45.51], [-4.39, -11.25, 45.41], [-9.82, -7.88, 45.3], [-4.65, -8.94, 44.72], [-7.65, -10.02, 43.73], [-6.69, -6.29, 43.57], [-9.85, -9.44, 43.63], [-4.5, -6.87, 43.48], [-9.9, -5.78, 42.5], [-4.56, -11.03, 41.91], [-9.64, -8.09, 41.8], [-6.55, -9.15, 41.7], [-3.55, -7.94, 41.09], [-10.9, -11.09, 40.65], [-7.6, -5.99, 40.04], [-8.59, -11.25, 39.94], [-5.62, -7.88, 39.83], [-8.85, -8.94, 39.26], [-3.45, -10.02, 38.26], [-2.49, -6.29, 38.11], [-5.64, -9.44, 38.17], [-8.71, -6.87, 38.02], [-5.69, -5.78, 37.03], [-8.77, -11.03, 36.45], [-5.44, -8.09, 36.34], [-10.75, -9.15, 36.23], [-7.77, -7.83, 35.6], [-6.66, -11.05, 35.19], [-3.53, -6.0, 34.6], [-4.32, -11.19, 34.43], [-9.84, -7.93, 34.31], [-4.67, -8.78, 33.91], [-7.41, -9.85, 32.69], [-6.66, -6.12, 32.27], [-9.66, -9.53, 32.68], [-4.49, -6.83, 32.37], [-9.97, -5.99, 31.8], [-4.16, -11.33, 30.79], [-9.84, -8.19, 30.85], [-6.53, -10.24, 30.41], [-3.94, -8.92, 31.12]], "relaxed_positions_A": [[-6.3, -6.3, 7.24], [-8.4, -8.4, 7.29], [-8.4, -8.41, 10.07], [-6.3, -6.31, 10.02], [-6.3, -6.3, 13.17], [-8.41, -8.41, 13.17], [-8.41, -8.41, 16.15], [-6.3, -6.3, 16.15], [-6.3, -6.3, 19.12], [-8.41, -8.41, 19.12], [-8.41, -8.41, 22.09], [-6.3, -6.3, 22.09], [-6.31, -6.31, 25.16], [-8.43, -8.4, 25.12], [-8.51, -8.41, 28.04], [-6.24, -6.37, 27.9], [-6.3, -2.1, 7.24], [-8.4, -4.2, 7.29], [-8.4, -4.21, 10.07], [-6.3, -2.1, 10.02], [-6.3, -2.1, 13.17], [-8.41, -4.2, 13.17], [-8.41, -4.2, 16.15], [-6.3, -2.1, 16.15], [-6.3, -2.1, 19.12], [-8.41, -4.2, 19.12], [-8.41, -4.2, 22.09], [-6.3, -2.1, 22.09], [-6.31, -2.11, 25.08], [-8.37, -4.22, 25.23], [-8.41, -4.22, 28.09], [-6.37, -2.08, 28.01], [-10.5, -6.3, 7.24], [-4.2, -8.4, 7.29], [-4.2, -8.41, 10.07], [-10.5, -6.31, 10.02], [-10.51, -6.3, 13.17], [-4.2, -8.41, 13.17], [-4.2, -8.41, 16.15], [-10.51, -6.3, 16.15], [-2.1, -6.3, 19.12], [-4.2, -8.41, 19.12], [-4.2, -8.41, 22.09], [-10.51, -6.3, 22.09], [-2.1, -6.28, 25.15], [-4.18, -8.43, 25.22], [-4.2, -8.31, 28.02], [-2.16, -6.28, 27.97], [-2.1, -2.1, 7.24], [-4.2, -4.2, 7.29], [-4.2, -4.21, 10.07], [-2.1, -2.1, 10.02], [-2.1, -2.1, 13.17], [-4.2, -4.2, 13.17], [-4.2, -4.2, 16.15], [-2.1, -2.1, 16.15], [-2.1, -2.1, 19.12], [-4.2, -4.2, 19.12], [-4.2, -4.2, 22.09], [-2.1, -2.1, 22.09], [-2.08, -2.13, 25.17], [-4.23, -4.18, 25.24], [-4.24, -4.23, 28.11], [-2.01, -2.14, 27.91], [-6.3, -10.51, 7.24], [-8.4, -12.6, 7.29], [-4.2, -0.0, 10.07], [-6.3, -10.51, 10.02], [-6.3, -10.51, 13.17], [-8.41, -12.61, 13.17], [-8.41, -12.61, 16.15], [-6.3, -10.51, 16.15], [-6.3, -10.51, 19.12], [-8.41, -12.61, 19.12], [-8.41, -12.61, 22.09], [-6.3, -10.51, 22.09], [-6.31, -10.49, 25.04], [-4.18, -0.02, 25.16], [-8.41, -12.55, 27.97], [-6.39, -10.47, 27.95], [-10.5, -10.51, 7.24], [-12.6, -12.6, 7.29], [-8.4, -0.0, 10.07], [-10.5, -10.51, 10.02], [-10.51, -10.51, 13.17], [0.0, 0.0, 13.17], [-4.2, -12.61, 16.15], [-10.51, -10.51, 16.15], [-10.51, -10.51, 19.12], [-4.2, -12.61, 19.12], [0.0, 0.0, 22.09], [-10.51, -10.51, 22.09], [-10.51, -10.51, 25.15], [-4.22, -12.59, 25.1], [-0.05, -0.01, 27.99], [-10.45, -10.55, 27.91], [-8.93, -5.62, 56.18], [-5.17, -0.46, 55.94], [-6.49, -4.81, 56.21], [-3.24, -1.64, 56.74], [-6.74, -2.69, 55.0], [-1.28, -3.6, 54.8], [-4.58, -12.47, 54.44], [-3.47, -2.95, 54.9], [-6.61, -0.45, 54.04], [-7.85, -11.92, 53.39], [-6.76, -4.6, 52.75], [-3.3, -1.71, 52.93], [-8.92, -2.73, 52.55], [-5.51, -1.86, 51.87], [-4.61, -4.79, 51.57], [-5.51, -12.29, 50.96], [-2.3, -4.94, 50.86], [-7.73, -1.57, 50.75], [-2.55, -2.63, 50.17], [-5.56, -3.71, 49.18], [-8.81, -12.59, 49.02], [-7.76, -3.13, 49.08], [-2.41, -0.56, 48.93], [-12.01, -12.08, 47.95], [-2.47, -4.72, 47.36], [-7.55, -1.78, 47.25], [-4.46, -2.84, 47.15], [-1.45, -1.63, 46.54], [-8.81, -4.79, 46.1], [-9.71, -12.29, 45.49], [-6.5, -4.94, 45.39], [-3.52, -1.57, 45.28], [-6.76, -2.63, 44.71], [-1.36, -3.71, 43.71], [-4.6, -12.59, 43.56], [-3.55, -3.13, 43.62], [-6.61, -0.56, 43.47], [-7.81, -12.08, 42.48], [-6.68, -4.72, 41.9], [-3.35, -1.78, 41.79], [-8.66, -2.84, 41.68], [-5.66, -1.63, 41.08], [-4.61, -4.79, 40.64], [-5.51, -12.29, 40.03], [-2.3, -4.94, 39.93], [-7.73, -1.57, 39.82], [-2.55, -2.63, 39.24], [-5.56, -3.71, 38.25], [-8.81, -12.59, 38.1], [-7.76, -3.13, 38.16], [-2.41, -0.56, 38.01], [-12.01, -12.08, 37.02], [-2.47, -4.72, 36.43], [-7.55, -1.78, 36.32], [-4.46, -2.84, 36.22], [-1.46, -1.55, 35.63], [-8.81, -4.88, 35.12], [-9.73, -12.24, 34.54], [-6.51, -5.17, 34.38], [-3.54, -1.54, 34.39], [-6.66, -2.76, 34.1], [-1.53, -3.86, 32.88], [-4.6, -12.56, 32.62], [-3.68, -3.11, 32.7], [-6.66, -0.79, 32.66], [-7.66, -12.22, 32.12], [-6.27, -4.47, 30.83], [-3.39, -1.74, 30.95], [-8.16, -3.03, 31.44], [-5.92, -1.6, 30.4], [-6.83, -11.93, 56.18], [-3.07, -6.77, 55.94], [-4.39, -11.11, 56.21], [-9.55, -7.95, 56.74], [-4.64, -9.0, 55.0], [-7.59, -9.91, 54.8], [-6.68, -6.17, 54.44], [-9.78, -9.26, 54.9], [-4.51, -6.76, 54.04], [-9.95, -5.62, 53.39], [-4.66, -10.91, 52.75], [-9.6, -8.02, 52.93], [-6.82, -9.04, 52.55], [-3.41, -8.17, 51.87], [-10.91, -11.09, 51.57], [-7.61, -5.99, 50.96], [-8.6, -11.24, 50.86], [-5.63, -7.87, 50.75], [-8.86, -8.93, 50.17], [-3.46, -10.02, 49.18], [-2.5, -6.29, 49.02], [-5.65, -9.44, 49.08], [-8.72, -6.87, 48.93], [-5.7, -5.78, 47.95], [-8.78, -11.02, 47.36], [-5.45, -8.09, 47.25], [-10.76, -9.15, 47.15], [-7.76, -7.94, 46.54], [-6.71, -11.09, 46.1], [-3.4, -5.99, 45.49], [-4.4, -11.24, 45.39], [-9.83, -7.87, 45.28], [-4.66, -8.93, 44.71], [-7.66, -10.02, 43.71], [-6.7, -6.29, 43.56], [-9.86, -9.44, 43.62], [-4.51, -6.87, 43.47], [-9.91, -5.78, 42.48], [-4.57, -11.02, 41.9], [-9.65, -8.09, 41.79], [-6.56, -9.15, 41.68], [-3.56, -7.94, 41.08], [-10.91, -11.09, 40.64], [-7.61, -5.99, 40.03], [-8.6, -11.24, 39.93], [-5.63, -7.87, 39.82], [-8.86, -8.93, 39.24], [-3.46, -10.02, 38.25], [-2.5, -6.29, 38.1], [-5.65, -9.44, 38.16], [-8.72, -6.87, 38.01], [-5.7, -5.78, 37.02], [-8.78, -11.02, 36.43], [-5.45, -8.09, 36.32], [-10.76, -9.15, 36.22], [-7.79, -7.79, 35.61], [-6.69, -11.03, 35.14], [-3.49, -6.0, 34.56], [-4.34, -11.18, 34.43], [-9.84, -7.94, 34.3], [-4.62, -8.76, 33.93], [-7.41, -9.87, 32.68], [-6.67, -6.12, 32.25], [-9.67, -9.54, 32.65], [-4.49, -6.83, 32.35], [-9.96, -5.98, 31.8], [-4.13, -11.33, 30.81], [-9.86, -8.19, 30.85], [-6.51, -10.26, 30.4], [-3.97, -8.92, 31.12]], "largest_force_eV_per_A": 0.03}, "notes_on_the_results": {"warnings": ["Spin–orbit coupling may close or invert PbS's gap, so its edges may be out by a few tenths of an eV.", "The joined cell has rearranged, moving an atom of Ag in Ag₃AsS₃ by 1.4 Å, and another search could end elsewhere.", "The comparison with measurements had no search of the whole zone, and took every spin–orbit shift from r²SCAN, so it doesn't test how the edges of PbS are found here."]}, "run_times": ["structure search with the learned potential PET-MAD and D3 (236 atoms): 581 s on 16 vCPUs (AMD EPYC).", "r²SCAN+rVV10 potentials and edges of a bulk crystal in our DFT code, 2 runs (2 to 14 atoms): 5 to 33 s each on 16 vCPUs (AMD EPYC).", "HSE06 band edges of a bulk crystal in our DFT code, 2 runs (2 to 14 atoms): 8 to 117 s each on 16 vCPUs (AMD EPYC).", "r²SCAN+rVV10 relaxation of a slab in our DFT code, 3 runs (96 to 236 atoms): 43 to 1,044 s each on 16 vCPUs (AMD EPYC).", "r²SCAN+rVV10 single point of a slab in our DFT code (236 atoms): 270 s on 60 vCPUs (Intel Xeon).", "r²SCAN+rVV10 single point of a slab in our DFT code, 2 runs (96 to 140 atoms): 41 to 239 s each on 16 vCPUs (AMD EPYC).", "HSE06 band edges of PbS, at listed points and over the zone, in our DFT code (2 atoms): 9 s on 16 vCPUs (AMD EPYC).", "HSE06 band edges of PbS over the zone, without and with spin–orbit coupling, each started from r²SCAN, in our DFT code (2 atoms): 54 s on 16 vCPUs (Intel Xeon).", "HSE06 band edges of Ag₃AsS₃, at listed points and over the zone, in our DFT code (14 atoms): 33 s on 16 vCPUs (AMD EPYC)."]}